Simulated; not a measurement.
{"formula": "Bi10O12(SeO4)3", "space_group": "C2", "property": "surface energy and band edges", "of": {"face": "(2 0 -1)", "terminations": ["Bi (out of BiSe), with O at 0.39 Å, Bi at 0.63 Å, 3 O at 1.02 Å, Bi at 1.28 Å, O at 1.36 Å, O at 1.45 Å, O at 1.68 Å, Bi at 2.04 Å, O at 2.24 Å, Se at 2.43 Å, O at 2.62 Å, Bi at 2.81 Å, O at 3.17 Å, O at 3.41 Å, O at 3.49 Å, Bi at 3.58 Å, 3 O at 3.83 Å, Bi at 4.22 Å, O at 4.47 Å, BiSe at 4.89 Å and O at 5.08 Å beneath it as cut", "Se (out of BiSe), with O at 0.15 Å, O at 0.30 Å, Bi at 0.66 Å, 4 O at 1.15 Å, Bi at 1.63 Å, O at 2.00 Å, O at 2.14 Å, BiSe at 2.33 Å and O at 2.76 Å beneath it as cut"]}, "method": {"name": "r²SCAN on a slab", "program": "dft"}, "notes": ["The cut shares one plane's atoms unevenly between the two sides, and a face that ends in a whole plane can have very different values.", "The slab's two sides differ, so its energy and stress are their means, and any pair of numbers is in the order of the terminations.", "The slab is bare and stoichiometric. A learned potential (PET-OMat) chose its cut.", "The values leave out spin–orbit coupling.", "The remaining notes are on the crystal's structure and ground state.", "With spin–orbit coupling a gap in r²SCAN is usually too narrow, so it needn't be nearer the real one than the gap without."], "caution": "Some of these results are doubtful; see the notes after them.", "structure": {"cell": {"a": 23.791, "b": 5.706, "c": 8.502, "beta": 97}, "sites": [["Bi", "4c", 0.0347, 0, 0.3156], ["Bi", "4c", 0.077, 0.4985, 0.5877], ["Bi", "4c", 0.1463, 0.4959, 0.2398], ["Bi", "4c", 0.1933, 0.9236, 0.5443], ["Bi", "4c", 0.2412, 0.4961, 0.8152], ["Se", "2a", 0, 0.4875, 0], ["Se", "4c", 0.1304, 0.9728, 0.9177], ["O", "2b", 0, 0.2064, 0.5], ["O", "2b", 0, 0.7231, 0.5], ["O", "4c", 0.0201, 0.3278, 0.8553], ["O", "4c", 0.0526, 0.6543, 0.079], ["O", "4c", 0.0798, 0.9031, 0.7759], ["O", "4c", 0.1007, 0.274, 0.3942], ["O", "4c", 0.1077, 0.7578, 0.4154], ["O", "4c", 0.1127, 0.0972, 0.0794], ["O", "4c", 0.1686, 0.7366, 0.9735], ["O", "4c", 0.1739, 0.1518, 0.8371], ["O", "4c", 0.1771, 0.5726, 0.6336], ["O", "4c", 0.2207, 0.7593, 0.3395], ["O", "4c", 0.2235, 0.2758, 0.3129]], "relaxed_in": "r²SCAN", "starting_structure": "a guess, made by putting other elements into another crystal's structure, and relaxing or resizing it with learned potentials", "slab": {"atoms": 111, "thickness_A": 21.9, "surface_cell": {"a": 5.71, "b": 14.05, "gamma": 78.3}}}, "values": {"mean_surface_energy_J_per_m2": null, "ionisation_energy_eV": null, "electron_affinity_eV": null}, "ground_state": {"method": "r²SCAN", "program": "dft", "energy_above_hull_meV_per_atom": 0, "magnetic_order": "none"}, "notes_on_the_results": {"notes": ["As cut, the slab has an electric field inside, from a polar cut or from charge that passes between its sides, and it wasn't relaxed. Another termination of this face needn't have one. Such a field tilts a slab's levels, and makes its energy depend on its thickness. So its figures are unreliable, and none is given as a value.", "The cut breaks 7.6 Bi–O (2.20 to 2.56 Å) and 1.3 Se–O (1.65 Å) bonds per nm², besides 7.6 Bi–O (2.69 to 3.01 Å) contacts, for the two new faces together.", "The remaining notes are on the crystal's structure and ground state.", "The ground state's band edges weren't searched for again with spin–orbit coupling, so its gap with that may be too wide.", "Without spin–orbit coupling, a wide gap in r²SCAN of an oxide of Bi is typically within about 10% of the measured edge of absorption."], "on_the_method": {"known_error": "None applies, since it gives no value."}}, "run_times": {"this_property": ["The learned potential PET-OMat, first guess at the structure, which DFT may not use (37 atoms): 12 s on 4 vCPUs (AMD EPYC).", "The learned potential PET-OMat, screening and relaxations of candidate slabs, 6 runs: from 2.2 min (at most 128 atoms, 1 face) to 13 min (at most 128 atoms, 13 faces) on 16 vCPUs (AMD EPYC), summing to 31 min.", "r²SCAN single point, 22 runs: from 12 s (37 atoms, 12 k-points, cell with vacuum) to 7.2 min (111 atoms, 40 k-points, cell with vacuum) on 16 vCPUs (AMD EPYC), summing to 51 min.", "r²SCAN relaxation in a fixed cell, 5 runs (cell with vacuum): from 35 s (37 atoms, 6 k-points, 9 steps) to 7.7 min (111 atoms, 21 k-points, 9 steps) on 16 vCPUs, summing to 14 min.", "r²SCAN single point with band energies, 2 runs (cell with vacuum): 2.2 min (74 atoms, 12 k-points, bands at 29 k-points) and 8.4 min (111 atoms, 40 k-points, bands at 22 k-points) on 16 vCPUs (AMD EPYC).", "r²SCAN single point with band energies, 2 runs (37 atoms, 15 k-points, bands at 1 k-point): 34 s each on 4 vCPUs (Intel Xeon).", "HSE06 single point with band energies (37 atoms, 15 k-points, bands at 6 k-points): 66 s on 16 vCPUs (AMD EPYC).", "HSE06 single point, 2 runs (cell with vacuum): 1.9 min (37 atoms, 6 k-points) and 12 min (74 atoms, 8 k-points) on 16 vCPUs.", "Together these used 32 vCPU-hours.", "These runs were for 6 cuts of its faces together."]}}